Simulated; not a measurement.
{"formula": "BaRh2(SeO3)4", "space_group": "P2/c", "property": "effective masses", "method": {"name": "r²SCAN without spin–orbit coupling or phonons, as the bare bands' conductivity masses, averaged over each edge's carriers at 300 K", "program": "The DFT code and BoltzTraP2 26.3.1"}, "notes": ["A carrier's mass is the harmonic mean over directions.", "The distance to the next band is the least at one k-point, among the states within 0.1 eV of the edge.", "Coordinates of k are in the reciprocal axes of the conventional cell.", "The remaining notes are on the crystal's structure and ground state.", "In our tests on compounds of Rh, Ir, Pd, Pt or Au with oxygen or a halogen, the gap in r²SCAN was typically 30 to 50% narrower than HSE06's, which may itself be too wide."], "caution": "Some of these results are doubtful; see the notes after them.", "values": {"electron_mass_mₑ": 1.9, "electron_masses_by_direction_mₑ": {"at 11° from c": 1.1, "along b": 2.0, "at 11° from the normal to the bc plane": 7.3}, "electron_density_of_states_mass_mₑ": 2.9, "effective_density_of_conduction_states_at_300_K_per_cm3": 1.3e+20, "conduction_bottom_at": "Γ", "distance_to_the_next_conduction_band_eV": 0.02, "hole_mass_mₑ": 5.7, "hole_masses_by_direction_mₑ": {"along b": 4.1, "at 5° from a": 4.2, "at 5° from the normal to the ab plane": 19}, "hole_density_of_states_mass_mₑ": 9.5, "effective_density_of_valence_states_at_300_K_per_cm3": 7.3e+20, "valence_top_at": "near k = (0.4, 0.5, −0.3)", "distance_to_the_next_valence_band_eV": 0.0}, "structure": {"cell": {"a": 9.979, "b": 5.252, "c": 13.927, "beta": 130.86}, "sites": [["Ba", "2e", 0, 0.4181, 0.25], ["Rh", "2a", 0, 0, 0], ["Rh", "2b", 0.5, 0.5, 0], ["Se", "4g", 0.2493, 0.496, 0.0924], ["Se", "4g", 0.3537, 0.0139, 0.8215], ["O", "4g", 0.081, 0.3161, 0.9624], ["O", "4g", 0.1463, 0.0818, 0.187], ["O", "4g", 0.1886, 0.2109, 0.5208], ["O", "4g", 0.2939, 0.2922, 0.8497], ["O", "4g", 0.3508, 0.1816, 0.4188], ["O", "4g", 0.4301, 0.4403, 0.1072]], "relaxed_in": "r²SCAN", "starting_structure": "a guess, made by putting other elements into another crystal's structure, and relaxing or resizing it with learned potentials"}, "ground_state": {"method": "r²SCAN", "program": "dft", "energy_above_hull_meV_per_atom": 0, "magnetic_order": "none"}, "notes_on_the_results": {"notes": ["HSE06 puts the valence top at Γ, so the holes' masses may differ from these.", "The gap of these bands, 1.91 eV, is well under HSE06's with spin–orbit coupling, 3.39, but HSE06 can overstate the gaps of such compounds, so either may be the nearer."], "on_the_method": {"known_error": "We have no test on bands as narrow as its holes', whose masses depend strongly on the functional, and whose real carriers often hop as small polarons."}}, "run_times": {"this_property": ["r²SCAN single point with band energies, 7 runs (38 atoms, 24 k-points): from 8 s (bands at 2 k-points) to 96 s (bands at 320 k-points) on 16 vCPUs, summing to 6.0 min.", "BoltzTraP2, band interpolation and Boltzmann transport (38 atoms, 16 bands, 633 irreducible k-points): 21 s on 4 vCPUs (AMD EPYC).", "Together these used 97 vCPU-minutes."]}}